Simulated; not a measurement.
{"material": "amorphous Si₇₂Mg₁₄Ti₈Sc₆ oxynitride with 23% N", "family": "silicate, aluminate and oxynitride glasses", "design": {"Al": 0, "Mg": 14, "Sr": 0, "La": 0, "Y": 0, "Sc": 6, "Ta": 0, "Ti": 8, "nitrogen": 23}, "nominal_atomic_percent": {"Si": 27.26, "Mg": 5.3, "Ti": 3.03, "Sc": 2.27, "O": 47.85, "N": 14.29}, "method": "One small cell of this glass, which a learned potential quenched from the melt. r²SCAN in the DFT code relaxed the atoms without spin, in a cell whose volume the potential had set, and HSE06 was run on the result. A gap lies between a cell's highest filled and lowest empty levels at Γ, so tail and defect states count. The formation energy is from the elements' crystals and O₂ and N₂ molecules, with no correction. The quench is many orders of magnitude faster than any real melt's, and the glass has no hydrogen or pores, so a deposited film may be denser or lighter. This composition may crystallise, unmix or lose nitrogen when it is really melted.", "check_against_measurements": "None of these values has been checked against measurements.", "atoms_in_the_cell": {"Mg": 4, "N": 12, "O": 39, "Sc": 2, "Si": 22, "Ti": 3}, "shows_crystalline_order": false, "formation_energy_ev_per_atom": -2.492, "r2scan_gap_ev": 2.008, "hse06_gap_ev": 3.165, "relaxation": {"converged": true, "steps": 9, "energy_change_ev": -0.168, "largest_force_left_ev_per_angstrom": 0.049}, "structure_from_the_learned_potential": {"cubic_cell_side_angstrom": 10.22, "positions_angstrom": {"Mg": [[1.921, 9.585, 5.937], [1.977, 0.26, 0.017], [4.212, 1.186, 6.322], [6.063, 4.114, 6.615]], "N": [[4.221, 0.926, 0.599], [0.692, 0.348, 1.638], [8.512, 9.466, 3.077], [10.146, 2.482, 6.727], [3.94, 9.393, 5.435], [7.395, 7.663, 9.721], [5.905, 0.28, 3.818], [1.158, 2.686, 3.188], [6.06, 9.126, 1.439], [0.862, 0.378, 8.522], [4.478, 1.78, 8.156], [3.087, 1.227, 3.62]], "O": [[9.684, 8.273, 8.64], [1.531, 4.932, 6.948], [2.092, 6.464, 9.565], [9.516, 5.984, 10.172], [8.975, 3.475, 1.934], [6.684, 4.353, 0.991], [2.275, 1.222, 6.416], [7.558, 2.968, 7.436], [9.736, 4.408, 8.412], [3.212, 8.094, 7.782], [3.47, 6.323, 5.712], [3.309, 8.745, 0.165], [6.354, 7.804, 3.798], [5.48, 2.439, 5.413], [9.581, 5.001, 5.688], [2.84, 3.789, 5.02], [4.028, 4.272, 7.287], [0.9, 10.068, 4.199], [3.776, 9.169, 2.652], [3.982, 3.856, 9.912], [7.97, 1.618, 5.191], [6.717, 2.763, 3.059], [6.43, 2.231, 9.97], [6.071, 9.963, 9.127], [0.185, 5.229, 3.216], [6.228, 5.679, 5.457], [6.675, 5.29, 8.418], [8.527, 0.446, 7.565], [4.788, 6.818, 9.521], [10.16, 9.197, 6.321], [8.341, 10.142, 0.413], [3.801, 3.709, 2.633], [5.938, 7.644, 7.349], [9.739, 8.179, 1.059], [1.044, 4.181, 0.921], [8.582, 7.023, 4.642], [1.997, 2.889, 8.495], [0.714, 7.368, 4.564], [7.517, 5.347, 3.21]], "Sc": [[4.94, 3.061, 1.189], [7.609, 3.83, 9.351]], "Si": [[9.083, 7.513, 9.947], [3.64, 3.179, 8.518], [5.302, 1.159, 9.451], [1.376, 0.957, 3.064], [3.33, 7.49, 9.294], [6.236, 6.822, 8.739], [4.174, 10.133, 3.908], [0.062, 4.178, 6.891], [2.833, 2.941, 3.635], [6.535, 1.777, 4.392], [9.964, 6.065, 4.51], [4.398, 9.555, 1.195], [8.518, 1.863, 6.732], [6.776, 9.215, 3.026], [9.449, 9.708, 1.584], [0.297, 3.857, 2.333], [7.003, 9.251, 0.035], [2.964, 4.882, 6.17], [7.037, 6.417, 4.331], [9.825, 9.691, 7.872], [1.264, 1.703, 7.557], [7.495, 4.019, 2.326]], "Ti": [[4.393, 7.8, 6.355], [9.745, 8.825, 4.515], [0.828, 5.136, 9.649]]}}, "structure_relaxed_by_dft": {"cubic_cell_side_angstrom": 10.22, "positions_angstrom": {"Mg": [[1.895, 9.733, 5.907], [2.008, 0.277, 0.012], [4.231, 1.213, 6.357], [6.05, 4.09, 6.595]], "N": [[4.178, 0.892, 0.612], [0.683, 0.353, 1.626], [8.51, 9.448, 3.075], [10.134, 2.489, 6.737], [3.922, 9.444, 5.483], [7.422, 7.659, 9.69], [5.89, 0.291, 3.814], [1.17, 2.716, 3.146], [6.058, 9.11, 1.448], [0.913, 0.378, 8.477], [4.459, 1.78, 8.194], [3.042, 1.216, 3.643]], "O": [[9.744, 8.277, 8.657], [1.517, 4.953, 7.002], [2.137, 6.399, 9.563], [9.587, 5.987, 10.153], [8.974, 3.449, 1.953], [6.707, 4.318, 0.969], [2.297, 1.339, 6.4], [7.529, 2.928, 7.43], [9.678, 4.438, 8.357], [3.225, 8.116, 7.883], [3.468, 6.345, 5.771], [3.299, 8.693, 0.236], [6.363, 7.812, 3.845], [5.475, 2.438, 5.417], [9.676, 4.981, 5.584], [2.774, 3.848, 5.009], [4.007, 4.247, 7.284], [0.786, 10.167, 4.217], [3.779, 9.15, 2.704], [3.956, 3.885, 9.927], [7.968, 1.594, 5.195], [6.729, 2.797, 3.098], [6.402, 2.19, 9.991], [6.041, 9.928, 9.138], [0.197, 5.276, 3.108], [6.349, 5.597, 5.431], [6.663, 5.261, 8.416], [8.553, 0.43, 7.568], [4.82, 6.795, 9.564], [10.171, 9.144, 6.332], [8.334, 10.122, 0.4], [3.842, 3.665, 2.658], [5.883, 7.592, 7.346], [9.731, 8.17, 1.069], [1.0, 4.113, 0.832], [8.614, 7.022, 4.62], [1.977, 2.921, 8.525], [0.731, 7.397, 4.463], [7.536, 5.405, 3.124]], "Sc": [[4.95, 3.098, 1.172], [7.577, 3.771, 9.331]], "Si": [[9.114, 7.51, 9.943], [3.632, 3.179, 8.545], [5.27, 1.121, 9.474], [1.356, 0.991, 3.044], [3.357, 7.45, 9.375], [6.241, 6.798, 8.743], [4.162, 10.142, 3.936], [0.053, 4.19, 6.859], [2.833, 2.95, 3.648], [6.533, 1.782, 4.398], [9.983, 6.082, 4.424], [4.387, 9.532, 1.241], [8.516, 1.844, 6.731], [6.775, 9.21, 3.038], [9.439, 9.704, 1.583], [0.292, 3.868, 2.286], [6.993, 9.235, 0.036], [2.949, 4.893, 6.199], [7.069, 6.415, 4.314], [9.862, 9.686, 7.873], [1.27, 1.747, 7.557], [7.501, 4.02, 2.33]], "Ti": [[4.32, 7.847, 6.431], [9.759, 8.841, 4.527], [0.84, 5.102, 9.579]]}}, "run_times": ["a learned potential's quench at 7 K/ps in LAMMPS, 4 melts to a run, 4 runs (399 to 401 atoms): 4,587 to 5,388 s each on 4 vCPUs (AMD EPYC).", "a learned potential's quench of 6 small cells in LAMMPS (82 atoms): 259 s on 4 vCPUs (AMD EPYC).", "r²SCAN relaxation, 6 runs (79 to 84 atoms): 19 to 94 s each on 16 vCPUs (AMD EPYC, Intel Xeon).", "r²SCAN single point, 6 runs (79 to 84 atoms): 5 to 20 s each on 16 vCPUs (AMD EPYC, Intel Xeon).", "HSE06 single point, 6 runs (79 to 84 atoms): 12 to 35 s each on 16 vCPUs (AMD EPYC, Intel Xeon)."]}